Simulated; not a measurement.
{"formula": "MnSb2Te4", "space_group": "C2/m", "property": "surface energy and band edges", "of": {"face": "(2 0 1)", "terminations": ["Mn, with Te at 0.64 Å beneath it as cut", "Te, with Te at 0.27 Å and Sb2Te at 0.94 Å beneath it as cut"]}, "method": {"name": "r²SCAN+rVV10 on a slab", "program": "dft"}, "notes": ["The slab's two sides differ, so its energy and stress are their means, and any pair of numbers is in the order of the terminations.", "The slab is bare and stoichiometric. A learned potential (PET-OMat) chose its cut.", "The values leave out spin–orbit coupling.", "The remaining notes are on the crystal's structure and ground state.", "Without a U, the gap in r²SCAN+rVV10 of a compound with moments on an open d shell can be several times too narrow.", "r²SCAN+rVV10 can choose the wrong magnetic order, or give one to a crystal that really has none."], "caution": "Some of these results are doubtful; see the notes after them.", "structure": {"cell": {"a": 14.109, "b": 4.247, "c": 16.138, "beta": 115.37}, "sites": [["Mn", "2a", 0, 0, 0], ["Mn", "2d", 0, 0.5, 0.5], ["Sb", "4i", 0.1507, 0, 0.3789], ["Sb", "4i", 0.2229, 0, 0.8666], ["Te", "4i", 0.1571, 0, 0.5601], ["Te", "4i", 0.1601, 0, 0.1777], ["Te", "4i", 0.3866, 0, 0.0476], ["Te", "4i", 0.4906, 0, 0.3187]], "relaxed_in": "r²SCAN+rVV10", "starting_structure": "a guess, made by putting other elements into another crystal's structure, and relaxing or resizing it with learned potentials", "slab": {"atoms": 112, "thickness_A": 20.4, "surface_cell": {"a": 4.25, "b": 40.39, "gamma": 90.0}}}, "values": {"mean_surface_energy_J_per_m2": null, "ionisation_energy_eV": null, "electron_affinity_eV": null}, "ground_state": {"method": "r²SCAN+rVV10", "program": "dft", "energy_above_hull_meV_per_atom": 15, "magnetic_order": "antiferromagnetic"}, "notes_on_the_results": {"notes": ["As cut, the slab has an electric field inside, from a polar cut or from charge that passes between its sides, and it wasn't relaxed. Another termination of this face needn't have one. Such a field tilts a slab's levels, and makes its energy depend on its thickness. So its figures are unreliable, and none is given as a value.", "The cut breaks 4.7 Sb–Te (3.25 Å) and 3.5 Mn–Te (2.79 to 2.95 Å) bonds per nm², for the two new faces together.", "The remaining notes are on the crystal's structure and ground state.", "Another structure of this formula, one built by analogy in space group R-3m, lies 7 meV per atom below the crystal."], "on_the_method": {"known_error": "None applies, since it gives no value."}}, "run_times": {"this_property": ["The learned potential PET-OMat, first guess at the structure, which DFT may not use (28 atoms): 10 s on 4 vCPUs (Intel Xeon).", "The learned potential PET-OMat, screening and relaxations of candidate slabs, 4 runs: from 83 s (at most 96 atoms, 1 face) to 5.0 min (at most 96 atoms, 13 faces) on 16 vCPUs, summing to 11 min.", "r²SCAN+rVV10 single point, 11 runs (spin-polarised): from 17 s (28 atoms, 42 k-points) to 11 min (112 atoms, 7 k-points, cell with vacuum) on 16 vCPUs, summing to 32 min.", "r²SCAN+rVV10 single point, 3 runs (26 k-points, spin-polarised, cell with vacuum): from 14 min to 16 min (both of those: 112 atoms) on 32 vCPUs (Intel Xeon), summing to 45 min.", "r²SCAN+rVV10 relaxation in a fixed cell, 5 runs (spin-polarised, cell with vacuum): from 82 s (28 atoms, 12 k-points, 5 steps) to 5.8 min (84 atoms, 4 k-points, 7 steps) on 16 vCPUs, summing to 16 min.", "r²SCAN+rVV10 relaxation in a fixed cell, 2 runs (spin-polarised, cell with vacuum): 7.1 min (140 atoms, 4 k-points, 8 steps) and 12 min (112 atoms, 9 k-points, 7 steps) on 32 vCPUs (Intel Xeon).", "r²SCAN+rVV10 single point with band energies, 4 runs (spin-polarised): from 9 s (28 atoms, 15 k-points, bands at 1 k-point) to 15 min (140 atoms, 4 k-points, bands at 14 k-points, cell with vacuum) on 16 vCPUs, summing to 25 min.", "HSE06 single point with band energies (28 atoms, 4 k-points, bands at 6 k-points, spin-polarised): 80 s on 32 vCPUs (Intel Xeon).", "PBEsol+U single point (28 atoms, 4 k-points, spin-polarised): 18 s on 4 vCPUs (AMD EPYC).", "HSE06 single point, 2 runs (28 atoms, spin-polarised): 48 s (4 k-points) and 6.5 min (8 k-points, cell with vacuum) on 16 vCPUs.", "Together these used 59 vCPU-hours.", "These runs were for 4 cuts of its faces together."]}}